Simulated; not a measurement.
{"material": "P6₃/mmc LiO(10-10) on P2₁/c SrNb₂O₆(011)", "family": "junctions of semiconductors and insulators", "design": {"substrate": "SrNb2O6", "film": "LiO", "fit": 1}, "method": "One abrupt interface between two stoichiometric slabs in vacuum, at 0 K, with the film strained to the substrate. Indices are on the axes of each space group's standard setting. Each crystal was relaxed beforehand in r²SCAN+rVV10 in VASP. The learned potential PET-MAD ranked its faces and endings, and with D3 chose the arrangement, and but for magnetic metals and some other magnets set the film's thinning and inner displacements and each slab's far face, which DFT holds as they are. r²SCAN+rVV10 in our DFT code (PAW, 480 eV, dipole correction) relaxed up to 6 Å on each side of the interface, and the same atoms of each slab alone, for up to three pairs of endings. The values are those of the pair with the highest work of separation less the cost of its two cuts, which is the potential's less what the bare slabs gain in DFT. Band edges are those of the unstrained bulk crystals in HSE06, plus any spin–orbit shift from r²SCAN in VASP, lined up by the atoms' potentials in each slab's middle, and followed to the interface along any field there.", "check_against_measurements": {"summary": "The valence offsets were compared with published measurements on 103 pairs, whatever face was measured, and the conduction offsets on 40, many of them derived from measured gaps. They were 0.91 and 0.93 eV off (root mean square). Half of the valence offsets were within 0.38 eV, but 19 missed by over 1 eV, and the worst by 3.9 eV. Sorted afterwards, those with a face that is said to be made neutral by a partly filled plane, or with a warning of a field, did no better than predicting no change, and those with a gap of over 6 eV were about 1.2 eV off. The work and the dipole are unchecked. About a fifth of the library was added after this comparison: most of its magnets, ordered alloys and semimetals, every crystal of over 24 atoms, and those with Pr, Nd or a noble gas.", "properties": {"valence offset": {"bar": "missed, with a mean error in a change of 0.92 eV, against a bar of 0.35 and 1.76 for predicting no change", "least_change_taken_as_resolved": "0.95 eV"}, "conduction offset": {"bar": "missed, with a mean error in a change of 0.70 eV, against a bar of 0.35 and 1.42 for predicting no change", "least_change_taken_as_resolved": "0.95 eV"}}}, "warnings": ["Only those faces of SrNb₂O₆ that have small cells were tried, so it may have one of lower energy.", "Nothing tests how far the two crystals would react in time, or whether this interface could be grown. Other faces, endings or oxygen contents can give very different values."], "caution": "Some of these results are doubtful; see the notes after them.", "substrate": {"formula": "SrNb2O6", "space_group": "P2_1/c", "lattice_lengths_A": [7.688, 5.586, 11.003], "face": "(011)", "cells_in_the_ending": 1, "outer_planes_before_relaxing": "Sr, SrO₂ at 0.4 Å, O₃ at 1.2 Å, Nb₂O₅ at 1.6 Å (the cut goes through a plane of Sr₂, and leaves it partly filled, with Sr)", "on_the_relaxed_bare_face": "each element's outermost atom lies at a depth of 0.0 Å for O, 0.0 Å for Sr and 1.3 Å for Nb", "hse06_gap_eV": 4.51, "r2scan_rvv10_gap_without_spin_orbit_coupling_eV": 3.51, "spin_orbit_coupling_included": true, "bare_ionisation_energy_eV": 6.38, "bare_electron_affinity_eV": 1.87}, "film": {"formula": "LiO", "space_group": "P6_3/mmc", "lattice_lengths_A": [3.1, 3.1, 7.562], "face": "(10-10)", "cells_in_the_ending": 1, "outer_planes_before_relaxing": "Li, O₂ at 0.9 Å, Li₂ at 1.8 Å, LiO₂ at 2.7 Å", "on_the_relaxed_bare_face": "each element's outermost atom lies at a depth of 0.0 Å for Li and 0.7 Å for O", "note": "The lattice lengths are the unstrained crystal's, and the bare levels the strained film's.", "hse06_gap_eV": 4.36, "r2scan_rvv10_gap_without_spin_orbit_coupling_eV": 2.72, "spin_orbit_coupling_included": false, "bare_ionisation_energy_eV": 4.8, "bare_electron_affinity_eV": 0.43}, "fit": "4 cells of LiO(10-10) on 1 of SrNb₂O₆(011), with [0001] along [100], in 94.9 Å² and 336 atoms; the film is strained by +1.7% and −0.5% in the plane and +0.2% along its normal", "values": {"valence_offset_eV": 1.05, "conduction_offset_eV": 0.9, "work_of_separation_J_per_m2": 1.14, "shortest_distance_across_A": 1.97, "interface_dipole_eV": -0.54, "alignment": "staggered (type II), with the lower conduction edge in SrNb₂O₆ and the higher valence edge in LiO"}, "standard_errors": {}, "definitions": {"valence_offset_eV": "The film's valence edge less the substrate's.", "conduction_offset_eV": "The film's conduction edge less the substrate's.", "work_of_separation_J_per_m2": "The energy to part the interface into two relaxed slabs, with the film still strained.", "shortest_distance_across_A": "The shortest distance between an atom of the substrate and one of the film.", "interface_dipole_eV": "How far joining raises the film's levels against the substrate's, from where a common vacuum level puts them."}, "search": ["the learned potential PET-MAD, with D3's dispersion, relaxed 32 placings of 2 pairs of endings, and has a work of separation of 1.32 J/m² for this one", "SrNb₂O₆ ends, before relaxing and in one cell of its face, in Sr, SrO₂ at 0.4 Å, O₃ at 1.2 Å, Nb₂O₅ at 1.6 Å (the cut goes through a plane of Sr₂, and leaves it partly filled, with Sr)", "LiO ends, before relaxing and in one cell of its face, in Li, O₂ at 0.9 Å, Li₂ at 1.8 Å, LiO₂ at 2.7 Å"], "other_endings": ["in the same DFT with SrNb₂O₆ ending in another arrangement of the same planes, which ranks 0.50 J/m² behind: valence offset +1.13 eV, conduction offset +0.98 eV, dipole −0.31 eV and work of separation 0.69 J/m², with a bare ionisation energy of 6.23 eV for SrNb₂O₆ and Li–O nearest across (its joined cell's furthest atom, of Li, moved 1.35 Å; less sure, for a rearranged joined cell and the start of a reaction or of mixing)"], "bonding": "shortest distance across 1.97 Å (Li–O, the film's atom first); contacts within 1.17 times their covalent radii and 0.7 Å of both atoms' shortest: Li–O 8.4 per nm² at 1.97–2.16 Å, O–Nb 2.1 per nm² at 2.32–2.44 Å, O–Sr 5.3 per nm² at 2.51–2.98 Å, Li–Sr 4.2 per nm² at 3.08–3.21 Å", "structure": {"cell_A": [[7.688, 0.0, 0.0], [0.068, 12.339, 0.0], [0.0, 0.0, 50.4]], "symbols": "Sr O Sr O O O O O O O Nb Nb O O Nb O Nb O O Nb O Nb O O Nb Nb O O O O O O O Sr O Sr Sr O Sr O O O O O O O Nb Nb O O Nb O Nb O O Nb O Nb O O Nb Nb O O O O O O O Sr O Sr Sr O Sr O O O O O O O Nb Nb O O Nb O Nb O O Nb O Nb O O Nb Nb O O O O O O O Sr O Sr Sr O Sr O O O O O O O Nb Nb O O Nb O Nb O O Nb O Nb O O Nb Nb O O O O O O O Sr O Sr Li O O Li Li Li O O Li O O Li Li Li O O Li O O Li Li Li O O Li O O Li Li Li O O Li O O Li Li Li O O Li O O Li Li O O Li Li O O Li Li Li O O Li O O Li Li Li O O Li O O Li Li Li O O Li O O Li Li Li O O Li O O Li Li Li O O Li O O Li Li O O Li Li O O Li Li Li O O Li O O Li Li Li O O Li O O Li Li Li O O Li O O Li Li Li O O Li O O Li Li Li O O Li O O Li Li O O Li Li O O Li Li Li O O Li O O Li Li Li O O Li O O Li Li Li O O Li O O Li Li Li O O Li O O Li Li Li O O Li O O Li Li O O Li", "substrate_atoms": 144, "positions_from_the_learned_potential_A": [[1.99, 1.76, 7.19], [3.6, 5.96, 7.18], [2.03, 7.79, 7.42], [0.42, 5.97, 7.18], [2.04, 10.53, 7.67], [3.7, 3.14, 8.05], [0.28, 3.14, 8.05], [4.09, 8.83, 8.37], [7.66, 8.84, 8.35], [5.85, 4.94, 8.72], [3.83, 10.87, 8.46], [0.08, 10.88, 8.46], [0.35, 0.37, 8.28], [3.62, 0.39, 8.32], [0.11, 4.96, 8.6], [5.86, 10.97, 8.23], [3.9, 4.95, 8.61], [5.85, 1.67, 9.33], [2.0, 5.09, 9.31], [4.05, 1.98, 9.81], [2.01, 8.25, 9.98], [0.03, 1.98, 9.84], [4.23, 6.47, 10.14], [7.48, 6.47, 10.14], [0.08, 8.26, 10.21], [4.04, 8.27, 10.22], [1.98, 1.92, 9.9], [0.31, 10.64, 10.24], [3.67, 10.63, 10.25], [7.54, 3.65, 10.6], [4.16, 3.65, 10.6], [5.86, 8.83, 10.59], [7.41, 0.94, 11.42], [5.85, 11.29, 11.48], [4.22, 0.96, 11.43], [5.85, 5.15, 11.71], [2.0, 4.28, 11.75], [3.57, 8.56, 12.16], [2.01, 10.66, 12.18], [0.43, 8.57, 12.17], [1.95, 0.75, 12.92], [3.65, 5.72, 13.05], [0.33, 5.72, 13.05], [4.2, 11.38, 13.31], [7.53, 11.38, 13.31], [5.83, 7.37, 13.37], [3.71, 1.16, 13.39], [7.64, 1.19, 13.42], [0.43, 3.02, 13.5], [3.5, 3.03, 13.53], [7.68, 7.5, 13.69], [5.8, 1.37, 13.7], [3.75, 7.51, 13.73], [5.84, 4.39, 14.21], [1.98, 7.64, 14.34], [4.08, 4.53, 14.81], [2.03, 10.66, 14.84], [0.15, 4.53, 14.85], [4.32, 9.01, 15.01], [7.39, 9.01, 15.04], [0.18, 10.84, 15.13], [4.11, 10.87, 15.15], [1.99, 4.66, 15.17], [0.3, 0.66, 15.23], [3.62, 0.66, 15.24], [7.49, 6.31, 15.49], [4.17, 6.32, 15.49], [5.88, 11.28, 15.62], [7.36, 3.52, 16.38], [5.8, 1.4, 16.39], [4.29, 3.55, 16.4], [5.84, 7.75, 16.75], [1.99, 6.81, 16.78], [3.54, 11.02, 17.12], [1.95, 0.82, 17.13], [0.46, 11.04, 17.14], [1.95, 3.28, 17.9], [3.65, 8.24, 18.03], [0.33, 8.25, 18.03], [4.14, 1.57, 18.29], [7.46, 1.57, 18.29], [5.83, 9.9, 18.35], [3.71, 3.69, 18.37], [7.64, 3.72, 18.4], [0.43, 5.55, 18.49], [3.5, 5.56, 18.52], [7.68, 10.03, 18.67], [5.8, 3.9, 18.68], [3.75, 10.04, 18.71], [5.84, 6.92, 19.19], [1.98, 10.17, 19.32], [4.08, 7.06, 19.79], [1.96, 0.85, 19.82], [0.15, 7.06, 19.83], [4.32, 11.53, 19.99], [7.39, 11.54, 20.02], [0.11, 1.03, 20.11], [4.04, 1.06, 20.14], [1.99, 7.19, 20.15], [0.3, 3.19, 20.21], [3.62, 3.19, 20.22], [7.49, 8.84, 20.47], [4.17, 8.85, 20.48], [5.81, 1.47, 20.6], [7.37, 6.01, 21.37], [5.8, 3.9, 21.33], [4.29, 6.01, 21.37], [5.84, 10.34, 21.68], [1.97, 9.38, 21.76], [3.49, 1.25, 22.1], [1.96, 3.3, 22.11], [0.37, 1.26, 22.14], [1.95, 5.74, 22.92], [3.65, 10.87, 22.88], [0.33, 10.89, 22.95], [4.21, 4.03, 23.31], [7.41, 3.99, 23.29], [5.76, 0.25, 23.54], [3.73, 6.23, 23.29], [7.65, 6.29, 23.33], [0.38, 8.07, 23.35], [3.55, 8.07, 23.34], [0.02, 0.23, 23.71], [5.8, 6.36, 23.67], [3.74, 0.21, 23.67], [5.84, 9.53, 24.02], [1.93, 0.4, 24.34], [4.05, 9.55, 24.75], [1.95, 3.35, 24.72], [7.71, 9.59, 24.82], [4.11, 1.8, 25.1], [7.4, 1.79, 25.21], [0.12, 3.63, 25.05], [4.02, 3.68, 25.13], [1.99, 9.55, 24.94], [0.28, 5.67, 25.18], [3.61, 5.7, 25.16], [7.49, 11.37, 25.46], [4.14, 11.35, 25.39], [5.78, 3.98, 25.82], [7.26, 8.5, 26.16], [5.82, 6.56, 26.35], [4.4, 8.51, 26.15], [5.69, 0.47, 26.47], [5.92, 10.01, 43.22], [5.14, 8.46, 42.5], [6.68, 8.46, 42.5], [0.19, 9.99, 41.54], [3.96, 10.01, 41.53], [5.93, 11.54, 40.72], [2.85, 11.55, 40.81], [1.32, 11.54, 40.81], [2.07, 10.0, 39.91], [5.15, 10.0, 39.85], [6.68, 10.0, 39.85], [0.19, 11.53, 38.96], [3.97, 11.56, 38.96], [5.92, 10.0, 38.08], [2.84, 10.03, 38.09], [1.31, 9.96, 38.09], [2.06, 8.46, 37.18], [5.14, 8.42, 37.18], [6.67, 8.49, 37.18], [0.15, 10.0, 36.29], [3.99, 10.0, 36.29], [5.93, 11.54, 35.39], [2.85, 11.58, 35.4], [1.32, 11.51, 35.39], [2.07, 10.0, 34.49], [5.15, 9.96, 34.49], [6.68, 10.04, 34.49], [0.16, 11.54, 33.6], [4.0, 11.54, 33.6], [5.92, 10.0, 32.7], [2.84, 10.03, 32.71], [1.31, 9.96, 32.7], [2.06, 8.47, 31.89], [5.14, 8.44, 31.76], [6.67, 8.45, 31.76], [0.08, 9.97, 30.89], [4.03, 9.98, 30.9], [5.94, 11.56, 29.92], [2.85, 11.56, 30.14], [1.32, 11.57, 30.12], [2.04, 9.95, 29.33], [5.14, 10.03, 29.08], [6.66, 10.02, 29.07], [0.05, 8.55, 28.08], [4.0, 8.56, 28.11], [2.77, 10.03, 27.64], [1.29, 10.01, 27.63], [2.07, 8.48, 26.66], [5.87, 0.75, 43.22], [5.16, 11.55, 42.5], [6.7, 11.54, 42.5], [0.14, 0.74, 41.54], [3.91, 0.75, 41.53], [5.88, 2.29, 40.72], [2.8, 2.29, 40.81], [1.27, 2.28, 40.81], [2.02, 0.75, 39.91], [5.1, 0.75, 39.85], [6.63, 0.75, 39.85], [0.13, 2.27, 38.96], [3.92, 2.3, 38.96], [5.87, 0.75, 38.08], [2.79, 0.78, 38.09], [1.26, 0.71, 38.09], [2.08, 11.54, 37.18], [5.16, 11.51, 37.18], [6.69, 11.58, 37.18], [0.1, 0.74, 36.29], [3.94, 0.74, 36.29], [5.87, 2.29, 35.39], [2.8, 2.32, 35.4], [1.26, 2.25, 35.39], [2.02, 0.75, 34.49], [5.1, 0.71, 34.49], [6.63, 0.78, 34.49], [0.11, 2.29, 33.6], [3.95, 2.29, 33.6], [5.87, 0.75, 32.7], [2.79, 0.78, 32.71], [1.26, 0.71, 32.7], [2.07, 11.53, 31.86], [5.16, 11.55, 31.78], [6.69, 11.56, 31.77], [0.14, 0.73, 30.94], [3.93, 0.74, 30.98], [5.92, 2.3, 29.88], [2.81, 2.33, 30.05], [1.29, 2.31, 30.01], [2.07, 0.73, 29.2], [5.18, 0.76, 28.92], [6.7, 0.75, 28.85], [0.35, 11.49, 28.33], [3.79, 11.42, 28.41], [2.96, 0.72, 27.57], [1.44, 0.67, 27.43], [2.08, 11.35, 26.32], [5.89, 3.84, 43.22], [5.1, 2.29, 42.5], [6.65, 2.29, 42.5], [0.15, 3.82, 41.54], [3.93, 3.84, 41.53], [5.89, 5.38, 40.72], [2.81, 5.38, 40.81], [1.29, 5.37, 40.81], [2.04, 3.83, 39.91], [5.12, 3.83, 39.85], [6.65, 3.83, 39.85], [0.15, 5.36, 38.96], [3.94, 5.39, 38.96], [5.88, 3.83, 38.08], [2.8, 3.86, 38.09], [1.27, 3.79, 38.09], [2.03, 2.29, 37.18], [5.11, 2.25, 37.18], [6.64, 2.33, 37.18], [0.12, 3.83, 36.29], [3.96, 3.83, 36.29], [5.89, 5.37, 35.39], [2.81, 5.41, 35.4], [1.28, 5.34, 35.39], [2.04, 3.83, 34.49], [5.12, 3.8, 34.49], [6.65, 3.87, 34.49], [0.12, 5.37, 33.6], [3.97, 5.37, 33.6], [5.88, 3.83, 32.7], [2.8, 3.86, 32.71], [1.27, 3.79, 32.7], [2.03, 2.3, 31.81], [5.12, 2.28, 31.76], [6.65, 2.28, 31.75], [0.08, 3.83, 30.88], [3.99, 3.83, 30.9], [5.89, 5.38, 29.9], [2.8, 5.32, 30.07], [1.28, 5.32, 30.07], [2.03, 3.83, 29.08], [5.13, 3.84, 29.03], [6.66, 3.84, 29.01], [0.31, 2.24, 28.21], [3.85, 2.32, 28.34], [2.84, 3.79, 27.16], [1.33, 3.84, 27.22], [2.14, 1.56, 25.9], [5.9, 6.92, 43.22], [5.12, 5.38, 42.5], [6.67, 5.37, 42.5], [0.17, 6.91, 41.54], [3.94, 6.92, 41.53], [5.91, 8.46, 40.72], [2.83, 8.46, 40.81], [1.3, 8.45, 40.81], [2.06, 6.92, 39.91], [5.14, 6.92, 39.85], [6.67, 6.92, 39.85], [0.17, 8.44, 38.96], [3.96, 8.47, 38.96], [5.9, 6.92, 38.08], [2.82, 6.95, 38.09], [1.29, 6.88, 38.09], [2.05, 5.37, 37.18], [5.13, 5.34, 37.18], [6.66, 5.41, 37.18], [0.13, 6.91, 36.29], [3.98, 6.91, 36.29], [5.91, 8.46, 35.39], [2.83, 8.49, 35.4], [1.3, 8.42, 35.39], [2.06, 6.92, 34.49], [5.13, 6.88, 34.49], [6.67, 6.95, 34.49], [0.14, 8.46, 33.6], [3.99, 8.46, 33.6], [5.9, 6.92, 32.7], [2.82, 6.95, 32.71], [1.29, 6.88, 32.7], [2.04, 5.36, 31.83], [5.13, 5.38, 31.76], [6.66, 5.38, 31.76], [0.16, 6.94, 30.96], [3.95, 6.94, 30.95], [5.9, 8.44, 29.87], [2.82, 8.44, 30.17], [1.29, 8.44, 30.18], [2.04, 6.97, 29.28], [5.12, 6.88, 28.88], [6.63, 6.88, 28.86], [0.26, 5.4, 28.38], [3.81, 5.38, 28.38], [2.79, 6.88, 27.61], [1.28, 6.9, 27.59], [1.97, 5.74, 26.27]], "relaxed_positions_A": [[1.99, 1.76, 7.19], [3.6, 5.96, 7.18], [2.03, 7.79, 7.42], [0.42, 5.97, 7.18], [2.04, 10.53, 7.67], [3.7, 3.14, 8.05], [0.28, 3.14, 8.05], [4.09, 8.83, 8.37], [7.66, 8.84, 8.35], [5.85, 4.94, 8.72], [3.83, 10.87, 8.46], [0.08, 10.88, 8.46], [0.35, 0.37, 8.28], [3.62, 0.39, 8.32], [0.11, 4.96, 8.6], [5.86, 10.97, 8.23], [3.9, 4.95, 8.61], [5.85, 1.67, 9.33], [2.0, 5.09, 9.31], [4.05, 1.98, 9.81], [2.01, 8.25, 9.98], [0.03, 1.98, 9.84], [4.23, 6.47, 10.14], [7.48, 6.47, 10.14], [0.08, 8.26, 10.21], [4.04, 8.27, 10.22], [1.98, 1.92, 9.9], [0.31, 10.64, 10.24], [3.67, 10.63, 10.25], [7.54, 3.65, 10.6], [4.16, 3.65, 10.6], [5.86, 8.83, 10.59], [7.41, 0.94, 11.42], [5.85, 11.29, 11.48], [4.22, 0.96, 11.43], [5.85, 5.15, 11.71], [2.0, 4.28, 11.75], [3.57, 8.56, 12.16], [2.01, 10.66, 12.18], [0.43, 8.57, 12.17], [1.95, 0.75, 12.92], [3.65, 5.72, 13.05], [0.33, 5.72, 13.05], [4.2, 11.38, 13.31], [7.53, 11.38, 13.31], [5.83, 7.37, 13.37], [3.71, 1.16, 13.39], [7.64, 1.19, 13.42], [0.43, 3.02, 13.5], [3.5, 3.03, 13.53], [7.68, 7.5, 13.69], [5.8, 1.37, 13.7], [3.75, 7.51, 13.73], [5.84, 4.39, 14.21], [1.98, 7.64, 14.34], [4.08, 4.53, 14.81], [2.03, 10.66, 14.84], [0.15, 4.53, 14.85], [4.32, 9.01, 15.01], [7.39, 9.01, 15.04], [0.18, 10.84, 15.13], [4.11, 10.87, 15.15], [1.99, 4.66, 15.17], [0.3, 0.66, 15.23], [3.62, 0.66, 15.24], [7.49, 6.31, 15.49], [4.17, 6.32, 15.49], [5.88, 11.28, 15.62], [7.36, 3.52, 16.38], [5.8, 1.4, 16.39], [4.29, 3.55, 16.4], [5.84, 7.75, 16.75], [1.99, 6.81, 16.78], [3.54, 11.02, 17.12], [1.95, 0.82, 17.13], [0.46, 11.04, 17.14], [1.95, 3.28, 17.9], [3.65, 8.24, 18.03], [0.33, 8.25, 18.03], [4.14, 1.57, 18.29], [7.46, 1.57, 18.29], [5.83, 9.9, 18.35], [3.71, 3.69, 18.37], [7.64, 3.72, 18.4], [0.43, 5.55, 18.49], [3.5, 5.56, 18.52], [7.68, 10.03, 18.67], [5.8, 3.9, 18.68], [3.75, 10.04, 18.71], [5.84, 6.92, 19.19], [1.98, 10.17, 19.32], [4.08, 7.06, 19.79], [1.96, 0.85, 19.82], [0.15, 7.06, 19.83], [4.32, 11.53, 19.99], [7.39, 11.54, 20.02], [0.11, 1.03, 20.11], [4.04, 1.06, 20.14], [1.99, 7.19, 20.15], [0.3, 3.19, 20.21], [3.62, 3.19, 20.22], [7.49, 8.84, 20.47], [4.17, 8.85, 20.48], [5.81, 1.47, 20.6], [7.36, 6.02, 21.36], [5.81, 3.9, 21.36], [4.29, 6.02, 21.36], [5.84, 10.32, 21.7], [1.98, 9.37, 21.78], [3.49, 1.24, 22.09], [1.96, 3.32, 22.11], [0.38, 1.25, 22.12], [1.95, 5.77, 22.9], [3.65, 10.87, 22.89], [0.33, 10.89, 22.94], [4.2, 4.03, 23.31], [7.43, 4.01, 23.29], [5.76, 0.23, 23.5], [3.74, 6.23, 23.3], [7.65, 6.28, 23.34], [0.38, 8.07, 23.36], [3.56, 8.07, 23.34], [0.02, 0.23, 23.7], [5.8, 6.37, 23.66], [3.74, 0.21, 23.67], [5.84, 9.52, 24.03], [1.93, 0.42, 24.34], [4.04, 9.55, 24.76], [1.95, 3.34, 24.71], [7.7, 9.58, 24.82], [4.13, 1.8, 25.08], [7.38, 1.8, 25.16], [0.13, 3.63, 25.06], [4.02, 3.68, 25.14], [1.99, 9.56, 24.93], [0.28, 5.67, 25.19], [3.61, 5.7, 25.17], [7.49, 11.38, 25.44], [4.15, 11.36, 25.38], [5.78, 3.98, 25.83], [7.26, 8.5, 26.17], [5.82, 6.56, 26.38], [4.4, 8.5, 26.16], [5.71, 0.47, 26.49], [5.92, 10.0, 43.25], [5.14, 8.46, 42.53], [6.68, 8.46, 42.53], [0.19, 9.99, 41.56], [3.96, 10.0, 41.56], [5.93, 11.54, 40.75], [2.85, 11.54, 40.84], [1.32, 11.53, 40.84], [2.07, 10.0, 39.93], [5.15, 10.0, 39.88], [6.68, 10.0, 39.88], [0.18, 11.52, 38.99], [3.97, 11.55, 38.99], [5.92, 10.0, 38.11], [2.84, 10.03, 38.12], [1.31, 9.96, 38.11], [2.06, 8.45, 37.21], [5.14, 8.42, 37.21], [6.67, 8.49, 37.21], [0.15, 9.99, 36.31], [3.99, 10.0, 36.32], [5.92, 11.54, 35.42], [2.85, 11.57, 35.43], [1.31, 11.5, 35.42], [2.07, 10.0, 34.52], [5.15, 9.96, 34.52], [6.68, 10.03, 34.52], [0.16, 11.54, 33.62], [4.0, 11.54, 33.63], [5.92, 10.0, 32.73], [2.84, 10.03, 32.73], [1.31, 9.96, 32.73], [2.06, 8.47, 31.9], [5.14, 8.44, 31.79], [6.67, 8.44, 31.79], [0.09, 9.97, 30.92], [4.03, 9.98, 30.92], [5.93, 11.55, 29.94], [2.85, 11.56, 30.16], [1.32, 11.57, 30.13], [2.04, 9.94, 29.34], [5.13, 10.02, 29.1], [6.66, 10.02, 29.09], [0.05, 8.55, 28.11], [4.0, 8.56, 28.15], [2.78, 10.04, 27.63], [1.28, 10.02, 27.62], [2.07, 8.48, 26.69], [5.87, 0.75, 43.25], [5.15, 11.55, 42.53], [6.7, 11.54, 42.53], [0.14, 0.74, 41.56], [3.91, 0.75, 41.56], [5.87, 2.29, 40.75], [2.8, 2.29, 40.84], [1.27, 2.28, 40.84], [2.02, 0.74, 39.93], [5.1, 0.75, 39.88], [6.63, 0.74, 39.88], [0.13, 2.27, 38.99], [3.92, 2.3, 38.99], [5.87, 0.74, 38.11], [2.79, 0.78, 38.12], [1.25, 0.71, 38.11], [2.08, 11.54, 37.21], [5.16, 11.5, 37.21], [6.69, 11.58, 37.21], [0.1, 0.74, 36.31], [3.94, 0.74, 36.32], [5.87, 2.29, 35.42], [2.8, 2.32, 35.43], [1.26, 2.25, 35.42], [2.02, 0.74, 34.52], [5.1, 0.71, 34.52], [6.63, 0.78, 34.52], [0.11, 2.28, 33.62], [3.95, 2.28, 33.63], [5.87, 0.74, 32.73], [2.79, 0.78, 32.73], [1.25, 0.71, 32.73], [2.07, 11.52, 31.88], [5.16, 11.55, 31.8], [6.69, 11.56, 31.79], [0.13, 0.73, 30.97], [3.93, 0.73, 31.0], [5.91, 2.3, 29.9], [2.81, 2.33, 30.06], [1.28, 2.31, 30.02], [2.06, 0.73, 29.22], [5.16, 0.76, 28.93], [6.69, 0.75, 28.87], [0.34, 11.48, 28.37], [3.8, 11.42, 28.43], [2.94, 0.72, 27.56], [1.41, 0.68, 27.44], [2.06, 11.36, 26.35], [5.88, 3.83, 43.25], [5.1, 2.29, 42.53], [6.65, 2.29, 42.53], [0.15, 3.82, 41.56], [3.92, 3.83, 41.56], [5.89, 5.37, 40.75], [2.81, 5.37, 40.84], [1.29, 5.36, 40.84], [2.04, 3.83, 39.93], [5.12, 3.83, 39.88], [6.65, 3.83, 39.88], [0.15, 5.35, 38.99], [3.94, 5.38, 38.99], [5.88, 3.83, 38.11], [2.8, 3.86, 38.12], [1.27, 3.79, 38.11], [2.03, 2.28, 37.21], [5.11, 2.25, 37.21], [6.64, 2.32, 37.21], [0.12, 3.83, 36.31], [3.96, 3.83, 36.32], [5.89, 5.37, 35.42], [2.81, 5.4, 35.43], [1.28, 5.33, 35.42], [2.04, 3.83, 34.52], [5.12, 3.79, 34.52], [6.65, 3.86, 34.52], [0.12, 5.37, 33.62], [3.97, 5.37, 33.63], [5.88, 3.83, 32.73], [2.8, 3.86, 32.73], [1.27, 3.79, 32.73], [2.03, 2.3, 31.83], [5.12, 2.28, 31.78], [6.64, 2.28, 31.77], [0.1, 3.83, 30.91], [3.98, 3.83, 30.93], [5.89, 5.38, 29.92], [2.8, 5.31, 30.08], [1.28, 5.31, 30.08], [2.02, 3.83, 29.1], [5.13, 3.84, 29.02], [6.66, 3.84, 29.0], [0.29, 2.23, 28.25], [3.86, 2.3, 28.36], [2.84, 3.77, 27.13], [1.32, 3.82, 27.18], [2.15, 1.56, 25.93], [5.9, 6.92, 43.25], [5.12, 5.38, 42.53], [6.67, 5.37, 42.53], [0.17, 6.91, 41.56], [3.94, 6.92, 41.56], [5.91, 8.46, 40.75], [2.83, 8.46, 40.84], [1.3, 8.45, 40.84], [2.05, 6.91, 39.93], [5.14, 6.92, 39.88], [6.67, 6.91, 39.88], [0.17, 8.44, 38.99], [3.95, 8.47, 38.99], [5.9, 6.91, 38.11], [2.82, 6.95, 38.12], [1.29, 6.88, 38.11], [2.05, 5.37, 37.21], [5.12, 5.33, 37.21], [6.66, 5.41, 37.21], [0.13, 6.91, 36.31], [3.98, 6.91, 36.32], [5.91, 8.46, 35.42], [2.83, 8.49, 35.43], [1.3, 8.42, 35.42], [2.05, 6.91, 34.52], [5.13, 6.88, 34.52], [6.66, 6.95, 34.52], [0.14, 8.45, 33.62], [3.98, 8.45, 33.63], [5.9, 6.91, 32.73], [2.82, 6.95, 32.73], [1.29, 6.88, 32.73], [2.04, 5.36, 31.85], [5.13, 5.38, 31.78], [6.65, 5.38, 31.78], [0.16, 6.94, 30.98], [3.95, 6.94, 30.97], [5.9, 8.44, 29.9], [2.82, 8.44, 30.18], [1.29, 8.44, 30.19], [2.04, 6.97, 29.3], [5.11, 6.88, 28.89], [6.63, 6.88, 28.88], [0.25, 5.41, 28.4], [3.82, 5.39, 28.42], [2.79, 6.87, 27.62], [1.27, 6.9, 27.6], [1.97, 5.75, 26.29]], "largest_force_eV_per_A": 0.068}, "notes_on_the_results": {"warnings": ["SrNb₂O₆'s bare levels, and so the dipole, are those of its partly filled plane, and may be far from a real surface's. So may the line-up, where the crystals hardly bond.", "The crystals have begun to react or mix, and the values include that. These atoms have lost at least half of their shortest bonds to their own crystal, and are bonded to the other: 1 Li of LiO (from O to O)."]}, "run_times": ["structure search with the learned potential PET-MAD and D3 (336 atoms): 1,547 s on 16 vCPUs (AMD EPYC).", "r²SCAN+rVV10 potentials and edges of a bulk crystal in our DFT code, 2 runs (8 to 36 atoms): 4 to 17 s each on 16 vCPUs (AMD EPYC).", "HSE06 band edges of a bulk crystal in our DFT code (36 atoms): 12 s on 60 vCPUs (AMD EPYC).", "HSE06 band edges of a bulk crystal in our DFT code (8 atoms): 3 s on 16 vCPUs (AMD EPYC).", "r²SCAN+rVV10 relaxation of a slab in our DFT code, 5 runs (144 to 336 atoms): 119 to 1,176 s each on 16 vCPUs (AMD EPYC).", "r²SCAN+rVV10 single point of a slab in our DFT code, 5 runs (144 to 336 atoms): 85 to 424 s each on 16 vCPUs (AMD EPYC, Intel Xeon)."]}